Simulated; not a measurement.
{"series": "Pairs of Sn on a site of Ga with a defect on a site of N in wurtzite GaN, at the charge +1", "what_changes": "the partner", "about": "These values are gathered from the members' own records, and the series may have further members that aren't given here. A pair of members is compared in the methods that have both. The methods disagree on it if two put it in opposite orders, each by more than any stated margin, and it's otherwise too close to tell if one is within that margin. Signs are counted likewise. A percentage is null where the mean size is within the margin. Agreement between methods doesn't show that they're right.", "quantities": [{"quantity": "the relaxation volume with the Fermi level tied to the conduction band's edge, in Å³", "methods_and_checks": ["Plane-wave PAW DFT, from supercells' stresses, with each method on its own lattice. Against measurements, and as a share of their mean size, HSE06 missed the volumes of 12 dopants in Si, Ge, GaAs and diamond by 20% on average, the pressure shifts of 16 levels in Si, Ge, GaAs and InP by 19%, and the traceless dipoles of 6 defects in Si and diamond by 26%, with every clear sign right. Most of those levels' shifts are largely the band's own. No other host was checked, and so no oxide or nitride."], "members": [{"member": "F on a site of N", "HSE06": 17.3, "DD-r²SCAN": 16.9, "r²SCAN": 17.2}, {"member": "a vacancy of N", "HSE06": 11.1, "DD-r²SCAN": 10.8, "r²SCAN": 11.0}], "agreement": {"margin": 0.7, "all methods": {"on_each_member's_sign": {"agree": 2, "disagree": 0}, "on_each_pair's_order": {"agree": 1, "disagree": 0}}, "DD-r²SCAN against HSE06": {"on_each_member's_sign": {"agree": 2, "disagree": 0}, "on_each_pair's_order": {"agree": 1, "disagree": 0}, "mean_difference": -0.35, "mean_absolute_difference_as_percent_of_the_mean_size": 2.5, "mean_absolute_difference_in_changes_between_members_as_percent_of_their_mean_size": 1.6}, "r²SCAN against HSE06": {"on_each_member's_sign": {"agree": 2, "disagree": 0}, "on_each_pair's_order": {"agree": 1, "disagree": 0}, "mean_difference": -0.1, "mean_absolute_difference_as_percent_of_the_mean_size": 0.7, "mean_absolute_difference_in_changes_between_members_as_percent_of_their_mean_size": 0.0}}}]}